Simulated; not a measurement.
{"property": "how strain changes a point defect's energies", "host": "bixbyite In2O3", "formula": "In2O3", "defect": "N on a site of O paired with an interstitial H", "symbol": "N_O–H_i", "method": "Plane-wave PAW DFT, in a supercell of 160 sites with one k-point away from Γ, Gaussian smearing of 0.01 eV and no symmetry, at 0 K and without vibrations, dispersion or spin–orbit coupling. Each charge starts from its own lowest site, structure and spin, which a search of many sites, rebonded shapes and random moves had found in r²SCAN and HSE06, without strain and with an older build. HSE06 relaxed the atoms to 0.005 eV/Å without strain, and to 0.01 at each strain of the series. DD-r²SCAN and r²SCAN each moved the atoms again, without strain. Each method has its own lattice and elastic constants, and its cutoff's middle is 510 eV in HSE06, 570 eV in DD-r²SCAN and 570 eV in r²SCAN. DD-r²SCAN is a dielectric-dependent global hybrid on r²SCAN, whose 23.2% of exact exchange is the inverse of r²SCAN's optical permittivity. Each relaxed cell was searched for lower electronic states, with an open shell's net spin held. A strained one starts from the unstrained structure and magnetic order, so another form may come lower under strain. Dipoles come from the stress less the perfect supercell's, averaged over the defect's own symmetry. Charged formation energies have Kumagai and Oba's correction, with r²SCAN's static permittivity and its slope in the strain. Their dipoles take the band edge's own slope, in place of the program's estimated offset.", "known_error": "Against measurements, and as a share of their mean size, HSE06 missed the volumes of 12 dopants in Si, Ge, GaAs and diamond by 20% on average, the pressure shifts of 16 levels in Si, Ge, GaAs and InP by 19%, and the traceless dipoles of 6 defects in Si and diamond by 26%, with every clear sign right. Most of those levels' shifts are largely the band's own. No other host was checked, and so no oxide or nitride.", "definitions": "Strain and stress are positive in tension. The conventional cell's a lies along x and its b in the plane of x and y, and tensors are listed as xx, yy, zz, yz, xz and xy. The elastic dipole is minus the formation energy's slope in the strain, with the atoms' chemical potentials fixed. The relaxation volume is that energy's slope in the pressure, where 1 Å³ is 6.24 meV/GPa. It's the crystal's change of volume at a fixed number of sites. An atom's listed neighbours are only its nearest, and may leave out bonds that are over about a tenth longer. A charged defect's values depend on where its electrons go, and have the Fermi level tied to the valence band's top unless they name the conduction band. Where a strain splits either edge, dipoles and slopes take its mean, while the series takes the highest valence state and the lowest conduction one. Under biaxial strain the crystal is a film on the named plane with a free face, and under uniaxial stress a bar along the named direction with free sides, both by linear elasticity. Slopes are for the printed orientation under each equivalent plane or direction. The series takes at each sign the one that lowers the energy most, as if the defect could turn. Each charge is oriented and turned by itself, so the difference of two charges' printed slopes needn't be a level's. The values hold only for the printed form and its copies under the host's symmetry. Any form on an unlike site or along an unlike bond wasn't strained, though it can lie close in energy and have slopes of the other sign.", "notes": ["At the charge +3: In the search this pair lay above its separated parts at every Fermi level, so it isn't bound, and would last only while they can't move.", "By the search it can also take the charge +4 and +6, at which it wasn't strained.", "All the methods share a supercell and k-point that needn't have the host's symmetry. Where an unpaired electron has nearly equal orbitals to choose from, that can pick one or turn the dipole."], "host_crystal": {"space_group": "Ia-3", "a_b_c_Å": {"HSE06": [10.139, 10.139, 10.139], "DD-r²SCAN": [10.079, 10.079, 10.079], "r²SCAN": [10.157, 10.157, 10.157]}, "volume_per_atom_Å3": {"HSE06": 13.03, "DD-r²SCAN": 12.8, "r²SCAN": 13.1}, "bulk_modulus_GPa": {"HSE06": 171, "DD-r²SCAN": 186, "r²SCAN": 169}, "elastic_constants_in_HSE06_GPa": {"C11": 260, "C12": 127, "C44": 67}, "band_gap_eV": {"HSE06": 2.64, "DD-r²SCAN": 3.67, "r²SCAN": 1.67}, "gap_under_pressure_meV_per_GPa": {"HSE06": 37.1, "DD-r²SCAN": 35.6, "r²SCAN": 33.7}, "dipole_to_add_per_unit_charge_for_the_conduction_band_in_HSE06_eV": [6.3, 6.3, 6.3, 0.0, 0.0, 0.0]}, "states": [{"charge": 3, "net_spin_μB": 1, "structure_in_HSE06": {"point_group_within_0.04_Å": "1", "in_words": "One N lies between the sites, with 1 O at 1.36 Å, 1 In at 2.12 Å and 1 In at 2.28 Å. One H lies between the sites, with 1 O at 0.98 Å. A site of O, which in the perfect crystal has 4 neighbours at a mean 2.18 Å, is empty, with 1 In at 2.22 Å and 3 In at 2.38 to 2.39 Å from its middle. The host's other largest moves are O by 0.73 Å, O by 0.45 Å and In by 0.35 Å. The largest moments, in μB, are 0.57 on N and 0.26 on O.", "nearest_atoms_Å": ["N 0.96 -0.26 -1.11", "H -1.12 0.69 1.61", "O -0.42 0.04 1.84", "O 1.82 -0.09 -2.15", "In 1.09 -2.31 -1.62", "In 1.32 0.96 0.79", "In -1.49 1.04 -1.39", "In -1.18 -1.79 0.93"]}, "Bader_charges_and_volumes_in_HSE06": "N -0.54 e and 13.0 Å³; H +0.61 e and 1.4 Å³; the perfect host's In +1.97 e and 12.1 Å³; the perfect host's O -1.32 e and 13.6 Å³", "elastic_dipole_eV": {"HSE06": [11.2, 19.0, 14.4, -1.5, 1.5, 2.0], "DD-r²SCAN": [11.2, 19.0, 14.4, -0.7, 1.6, 1.6], "r²SCAN": [10.6, 17.8, 14.1, -0.8, 1.7, 1.5]}, "relaxation_volume_Å3": {"HSE06": 13.9, "DD-r²SCAN": 12.8, "r²SCAN": 13.4}, "relaxation_volume_with_the_Fermi_level_at_the_conduction_band_Å3": {"HSE06": 31.8, "DD-r²SCAN": 29.9, "r²SCAN": 29.6}, "slopes_of_the_formation_energy": {"meV_per_%_of_biaxial_strain": {"(0 0 1)": {"HSE06": -162, "DD-r²SCAN": -157, "r²SCAN": -143}, "(0 1 0)": {"HSE06": -71, "DD-r²SCAN": -64, "r²SCAN": -69}, "(1 0 0)": {"HSE06": -224, "DD-r²SCAN": -220, "r²SCAN": -213}}, "meV_per_%_of_strain_under_uniaxial_stress": {"[1 1 0]": {"HSE06": -81, "DD-r²SCAN": -75, "r²SCAN": -69}, "[1 -1 0]": {"HSE06": -28, "DD-r²SCAN": -32, "r²SCAN": -28}, "[1 0 -1]": {"HSE06": -4, "DD-r²SCAN": -1, "r²SCAN": -1}, "[1 0 1]": {"HSE06": -43, "DD-r²SCAN": -44, "r²SCAN": -46}, "[0 1 -1]": {"HSE06": -96, "DD-r²SCAN": -85, "r²SCAN": -83}, "[0 1 1]": {"HSE06": -56, "DD-r²SCAN": -66, "r²SCAN": -62}}}}, {"charge": 0, "net_spin_μB": 0, "structure_in_HSE06": {"point_group_within_0.1_Å": "1", "in_words": "One N has 1 H at 1.02 Å, 3 In at 2.16 to 2.20 Å and 1 In at 2.49 Å, and lies 0.24 Å from a site of O, which in the perfect crystal has 4 neighbours at a mean 2.18 Å. One H lies between the sites, with 1 N at 1.02 Å.", "nearest_atoms_Å": ["N 0.30 0.25 0.33", "H -0.30 -0.25 -0.33", "In -0.55 1.99 -0.63", "In -0.54 -0.98 1.94", "In 2.01 -0.98 -0.28", "In 1.66 1.59 1.92"]}, "Bader_charges_and_volumes_in_HSE06": "N -1.50 e and 13.9 Å³; H +0.37 e and 2.4 Å³", "elastic_dipole_eV": {"HSE06": [3.0, 4.7, 3.5, 0.4, 0.5, 0.3], "DD-r²SCAN": [3.3, 5.0, 3.7, 0.1, 0.4, 0.0], "r²SCAN": [3.0, 4.7, 3.5, 0.2, 0.5, 0.1]}, "relaxation_volume_Å3": {"HSE06": 3.5, "DD-r²SCAN": 3.4, "r²SCAN": 3.5}, "slopes_of_the_formation_energy": {"meV_per_%_of_biaxial_strain": {"(0 0 1)": {"HSE06": -43, "DD-r²SCAN": -45, "r²SCAN": -42}, "(0 1 0)": {"HSE06": -19, "DD-r²SCAN": -19, "r²SCAN": -19}, "(1 0 0)": {"HSE06": -53, "DD-r²SCAN": -54, "r²SCAN": -51}}, "meV_per_%_of_strain_under_uniaxial_stress": {"[1 1 0]": {"HSE06": -18, "DD-r²SCAN": -16, "r²SCAN": -16}, "[1 -1 0]": {"HSE06": -11, "DD-r²SCAN": -15, "r²SCAN": -13}, "[1 0 -1]": {"HSE06": 0, "DD-r²SCAN": -1, "r²SCAN": 0}, "[1 0 1], [0 1 -1]": {"HSE06": -12, "DD-r²SCAN": -15, "r²SCAN": -14}, "[0 1 1]": {"HSE06": -24, "DD-r²SCAN": -20, "r²SCAN": -20}}}}], "levels": [{"transition": "(+3/0)", "above_the_valence_band_eV": {"HSE06": 1.08, "DD-r²SCAN": 1.45, "r²SCAN": 0.29}, "growth_of_its_distance_from_the_valence_band_meV_per_GPa": {"HSE06": -22, "DD-r²SCAN": -19, "r²SCAN": -21}, "growth_of_its_distance_from_the_conduction_band_meV_per_GPa": {"HSE06": 59, "DD-r²SCAN": 55, "r²SCAN": 54}}], "agreement_of_the_methods": "Each of the defect's volumes and slopes has 3 methods. Of the 20 that aren't close to zero, they agree on every sign, and their range is a median 10% of the largest size. They agree on the order of the charges' volumes.", "series_in_HSE06": {"hydrostatic_pressure": {"volume_change_%": [-1.5, 0.0, 1.5], "pressure_GPa": [2.66, 0.0, -2.47], "band_gap_eV": [2.734, 2.637, 2.543], "charge_+3": {"change_in_formation_energy_meV": [218, 0, -223], "the_same_at_the_conduction_band_meV": [508, 0, -506], "mean_distance_from_N_to_its_1_nearest_O_Å": [1.366, 1.362, 1.359], "mean_distance_from_H_to_its_1_nearest_O_Å": [0.985, 0.984, 0.982]}, "charge_0": {"change_in_formation_energy_meV": [57, 0, -56], "mean_distance_from_N_to_its_1_nearest_H_Å": [1.022, 1.022, 1.023], "mean_distance_from_H_to_its_1_nearest_N_Å": [1.022, 1.022, 1.023]}, "(+3/0)_above_the_valence_band_eV": [1.026, 1.08, 1.136]}, "biaxial_strain_on_(0 0 1)_unless_another_is_named": {"strain_%": [-2.0, -1.0, 0.0, 1.0, 2.0], "stress_GPa": [-5.54, -2.7, 0.0, 2.56, 4.99], "volume_change_per_unit_strain": 1.02, "band_gap_eV": [2.72, 2.685, 2.637, 2.558, 2.467], "rise_of_the_valence_top_beyond_its_mean_slope_meV": [38, 15, 0, 13, 33], "charge_+3": {"plane": ["(0 1 0)", "(0 1 0)", null, "(1 0 0)", "(1 0 0)"], "change_in_formation_energy_meV": [223, 110, 0, -191, -370], "the_same_at_the_conduction_band_meV": [471, 253, 0, -429, -882], "mean_distance_from_N_to_its_1_nearest_O_Å": [1.363, 1.363, 1.362, 1.359, 1.355], "mean_distance_from_H_to_its_1_nearest_O_Å": [0.983, 0.984, 0.984, 0.984, 0.984]}, "charge_0": {"plane": ["(0 1 0)", "(0 1 0)", null, "(1 0 0)", "(1 0 0)"], "change_in_formation_energy_meV": [38, 19, 0, -54, -108], "mean_distance_from_N_to_its_1_nearest_H_Å": [1.023, 1.023, 1.022, 1.023, 1.023], "mean_distance_from_H_to_its_1_nearest_N_Å": [1.023, 1.023, 1.022, 1.023, 1.023]}, "(+3/0)_above_the_valence_band_eV": [1.018, 1.049, 1.08, 1.126, 1.167]}, "uniaxial_stress_along_[1 1 0]_unless_another_is_named": {"strain_%": [-1.0, 0.0, 1.0], "stress_GPa": [-1.81, 0.0, 1.74], "volume_change_per_unit_strain": 0.35, "band_gap_eV": [2.654, 2.637, 2.612], "rise_of_the_valence_top_beyond_its_mean_slope_meV": [5, 0, 3], "charge_+3": {"direction": ["[1 0 -1]", null, "[0 1 -1]"], "change_in_formation_energy_meV": [17, 0, -88], "the_same_at_the_conduction_band_meV": [66, 0, -165], "mean_distance_from_N_to_its_1_nearest_O_Å": [1.363, 1.362, 1.356], "mean_distance_from_H_to_its_1_nearest_O_Å": [0.983, 0.984, 0.983]}, "charge_0": {"direction": ["[1 0 -1]", null, "[0 1 1]"], "change_in_formation_energy_meV": [0, 0, -26], "mean_distance_from_N_to_its_1_nearest_H_Å": [1.022, 1.022, 1.023], "mean_distance_from_H_to_its_1_nearest_N_Å": [1.022, 1.022, 1.023]}, "(+3/0)_above_the_valence_band_eV": [1.074, 1.08, 1.101]}}, "run_times": ["HSE06 relaxation and search for lower states of the perfect supercell, in the DFT code (160 atoms): 33 s on one H200.", "HSE06 relaxation and search for lower states, in the DFT code, 2 runs (161 atoms): 33 to 61 s each on one H200.", "HSE06 relaxations and searches for lower states under strain of the perfect supercell, in the DFT code (160 atoms): 53 s on one H100.", "HSE06 relaxations and searches for lower states under strain of the perfect supercell, in the DFT code, 5 runs (160 atoms): 51 to 111 s each on one H200.", "HSE06 relaxations and searches for lower states under strain, in the DFT code, 2 runs (161 atoms): 312 s each on one H200.", "DD-r²SCAN relaxation and search for lower states of the perfect supercell, in the DFT code (160 atoms): 50 s on one H100.", "DD-r²SCAN relaxation and search for lower states, in the DFT code, 2 runs (161 atoms): 41 to 67 s each on one H200.", "r²SCAN relaxation and search for lower states of the perfect supercell, in the DFT code (160 atoms): 91 s on 16 vCPUs (AMD EPYC).", "r²SCAN relaxation and search for lower states, in the DFT code, 2 runs (161 atoms): 140 to 273 s each on 16 vCPUs (AMD EPYC)."]}